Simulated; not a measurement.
{"formula": "Ba4La3F17", "space_group": "P1", "property": "effective masses", "method": {"name": "r²SCAN without spin–orbit coupling or phonons, as the bare bands' conductivity masses, averaged over each edge's carriers at 300 K", "program": "The DFT code and BoltzTraP2 26.3.1"}, "notes": ["A carrier's mass is the harmonic mean over directions.", "The distance to the next band is the least at one k-point, among the states within 0.1 eV of the edge.", "A density-of-states mass gives the effective density of states at 300 K, and can lie under the conductivity mass where a band isn't parabolic.", "Values are capped at 50 mₑ. A heavier mass is only rough, and the interpolation's noise can make it far too light.", "Coordinates of k are in the reciprocal axes of the conventional cell.", "The remaining notes are on the crystal's structure and ground state.", "The gap of a halide in r²SCAN is typically 25 to 35% too narrow, by our tests."], "caution": "Some of these results are doubtful; see the notes after them.", "values": {"electron_mass_mₑ": "over 50", "electron_masses_by_direction_mₑ": {"at 14° from [110]": "over 50", "at 13° from [1−1−1]": "over 50", "at 11° from [01−1]": "over 50"}, "electron_density_of_states_mass_mₑ": 24, "effective_density_of_conduction_states_at_300_K_per_cm3": 3e+21, "conduction_bottom_at": "Γ", "distance_to_the_next_conduction_band_eV": 0.03, "hole_mass_mₑ": "over 50", "hole_masses_by_direction_mₑ": {"at 3° from the normal to the bc plane": "over 50", "at 19° from the normal to the ac plane": "over 50", "at 15° from c": "over 50"}, "hole_density_of_states_mass_mₑ": 30, "effective_density_of_valence_states_at_300_K_per_cm3": 4.2e+21, "valence_top_at": "zone-boundary point k = (0.5, 0, 0)", "distance_to_the_next_valence_band_eV": 0.01}, "structure": {"cell": {"a": 9.575, "b": 9.58, "c": 9.618, "alpha": 73.19, "beta": 72.69, "gamma": 72.92}, "sites": [["Ba", "1a", 0, 0, 0], ["Ba", "1a", 0.0385, 0.6337, 0.7905], ["Ba", "1a", 0.4296, 0.8388, 0.6953], ["Ba", "1a", 0.4717, 0.473, 0.4725], ["Ba", "1a", 0.6248, 0.7884, 0.0478], ["Ba", "1a", 0.6755, 0.4254, 0.8497], ["Ba", "1a", 0.7802, 0.0441, 0.6344], ["Ba", "1a", 0.8422, 0.6804, 0.425], ["La", "1a", 0.1157, 0.2763, 0.5822], ["La", "1a", 0.1969, 0.8938, 0.3498], ["La", "1a", 0.2624, 0.5638, 0.1227], ["La", "1a", 0.3387, 0.2129, 0.9074], ["La", "1a", 0.5791, 0.1249, 0.2713], ["La", "1a", 0.9097, 0.3534, 0.1942], ["F", "1a", 0.0092, 0.5758, 0.116], ["F", "1a", 0.0648, 0.2899, 0.9604], ["F", "1a", 0.0849, 0.7787, 0.2252], ["F", "1a", 0.1178, 0.0472, 0.5296], ["F", "1a", 0.1815, 0.4914, 0.3946], ["F", "1a", 0.1888, 0.762, 0.9057], ["F", "1a", 0.2053, 0.3045, 0.1642], ["F", "1a", 0.2261, 0.0891, 0.7778], ["F", "1a", 0.2441, 0.3903, 0.6911], ["F", "1a", 0.2735, 0.992, 0.0828], ["F", "1a", 0.2805, 0.7198, 0.5664], ["F", "1a", 0.3502, 0.4618, 0.9009], ["F", "1a", 0.3792, 0.6889, 0.2481], ["F", "1a", 0.3842, 0.199, 0.4781], ["F", "1a", 0.4348, 0.9413, 0.3254], ["F", "1a", 0.4749, 0.6575, 0.9536], ["F", "1a", 0.4844, 0.3915, 0.19], ["F", "1a", 0.518, -0.0018, 0.8255], ["F", "1a", 0.541, 0.149, 0.03], ["F", "1a", 0.5613, 0.2816, 0.7122], ["F", "1a", 0.5984, 0.5975, 0.5995], ["F", "1a", 0.6526, 0.9442, 0.4826], ["F", "1a", 0.6977, 0.2483, 0.3842], ["F", "1a", 0.7101, 0.566, 0.2821], ["F", "1a", 0.7242, 0.748, 0.7438], ["F", "1a", 0.7579, 0.9072, 0.1907], ["F", "1a", 0.7814, 0.2275, 0.0888], ["F", "1a", 0.8076, 0.5287, 0.9924], ["F", "1a", 0.8703, 0.8792, 0.8751], ["F", "1a", 0.8996, 0.1917, 0.7596], ["F", "1a", 0.9351, 0.4864, 0.6631], ["F", "1a", 0.9318, 0.3595, 0.4335], ["F", "1a", 0.9867, 0.0822, 0.2741], ["F", "1a", 0.9857, 0.8138, 0.5294]], "relaxed_in": "r²SCAN", "starting_structure": "a guess, made by putting other elements into another crystal's structure, and relaxing or resizing it with learned potentials"}, "ground_state": {"method": "r²SCAN", "program": "dft", "energy_above_hull_meV_per_atom": 0, "magnetic_order": "none"}, "notes_on_the_results": {"notes": ["Electrons, whose edge lies at Γ: 430 mₑ at 14° from [110], 640 at 13° from [1−1−1] and 850 at 11° from [01−1], with a harmonic mean of 590. Their density-of-states mass, with all bands and valleys, is 24.3 mₑ. At the edge's own wavevector, the next band lies 0.05 eV higher. Among the states within 0.1 eV of the edge, that vertical distance falls to about 0.03 eV.", "The valence band comes within 0.02 eV of its top at Γ too.", "Holes, whose edge lies at the zone-boundary point k = (0.5, 0, 0): 2500 mₑ at 3° from the normal to the bc plane, 3800 at 19° from the normal to the ac plane and 5500 at 15° from c, with a harmonic mean of 3600. Their band comes within 0.02 eV of that edge at Γ, where the gap counts as direct. Their density-of-states mass, with all bands and valleys, is 30.3 mₑ. At the edge's own wavevector, the next band lies 0.01 eV lower. Among the states within 0.1 eV of the edge, that vertical distance is no smaller.", "A check of the slopes at some points suggests that the interpolation makes the electrons about 10% too heavy."], "on_the_method": {"known_error": "We have no test on bands as narrow as its electrons' and holes', whose masses depend strongly on the functional, and whose real carriers often hop as small polarons."}}, "run_times": {"this_property": ["r²SCAN single point with band energies, 6 runs (48 atoms, 12 k-points): from 75 s (bands at 42 k-points) to 5.7 min (bands at 160 k-points) on 16 vCPUs, summing to 19 min.", "BoltzTraP2, band interpolation and Boltzmann transport (48 atoms, 46 bands, 42 irreducible k-points): 5 s on 4 vCPUs (AMD EPYC).", "Together these used 5.0 vCPU-hours."]}}